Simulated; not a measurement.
{"formula": "Ra2OsH6", "space_group": "Fm-3m", "property": "Bader charges", "method": {"name": "r²SCAN, with Bader's analysis of the density", "program": "our DFT code", "known_error": "In our tests on over 100 crystals, our DFT code's and VASP's mean charges of an element differed by 0.01 e in the median, and by about 0.3 e at most, in perchlorates, where our DFT code's match a calculation with all the electrons."}, "notes": ["A Bader charge is not an oxidation state: in a salt it's usually smaller, and in an alloy it also counts how the atoms share the space.", "Our own script averages the atoms' charges, and gives any maximum of the density on a bond between two like atoms of a non-metal or metalloid to those atoms.", "The values leave out spin–orbit coupling.", "The remaining notes are on the crystal's structure and ground state.", "Nearly all the compounds of Ra from which the hull is built are copies of like elements' compounds, so a missing competing phase is likelier than usual.", "The gap in r²SCAN is typically 20 to 30% too narrow, by our tests."], "values": {"mean_charges_e": {"Ra": 1.48, "Os": 0.08, "H": -0.51}, "mean_basin_volumes_Å3": {"Ra": 30.6, "Os": 19.4, "H": 10.1}}, "structure": {"cell": {"a": 8.281}, "sites": [["Ra", "8c", 0.25, 0.25, 0.25], ["Os", "4a", 0, 0, 0], ["H", "24e", 0.2095, 0, 0]], "relaxed_in": "r²SCAN", "starting_structure": "a guess, made by putting other elements into another crystal's structure, with its cell estimated from like compounds, by learned potentials and a fit to DFT's volumes"}, "ground_state": {"method": "r²SCAN", "program": "our DFT code", "energy_above_hull_meV_per_atom": 0, "magnetic_order": "none"}, "run_times": {"this_property": ["Our DFT code, r²SCAN single point with Bader charges (9 atoms, 7×7×7 k-mesh): 6 s on 4 vCPUs (Intel Xeon)."]}}